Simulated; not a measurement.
{"series": "Reactions of Hf(CH3O)(MeCp)2(CH3), by its Hf–OCH3, at models of a dielectric's sites", "what_changes": "the site", "about": "These values are gathered from the members' own records, and the series may have further members that aren't given here. A pair of members is compared in the methods that have both. The methods disagree on it if two put it in opposite orders, each by more than any stated margin, and it's otherwise too close to tell if one is within that margin. Signs are counted likewise. A percentage is null where the mean size is within the margin. Agreement between methods doesn't show that they're right.", "quantities": [{"quantity": "the reaction's enthalpy at 298 K, in kJ/mol", "methods_and_checks": ["Single points in def2-TZVPD in PySCF, on ωB97X-D3(BJ) structures (or in a few cases ωB97X-V's) that the learned potential OrbMol-v2 proposed, with harmonic thermal terms. Each is one reaction of free molecules in the gas, which was listed by rule, and the pair may react faster in another way. Against measurements on small molecules, ωB97M-V missed three of our five marks. Its reaction enthalpies are off by 7 kJ/mol on average (8%) in 27 cases with no transition metal, which passed, and by 20 (24%) in 14 with one, which missed. Its 16 rates of abstraction are off threefold on average, which passed. Its 12 other rates are off twentyfold, and their changes between like cases by 106%, which missed. The worst are its only two of transition metals: Ti(NMe2)4 with NH3 is ten million times too slow, for no known reason, and Fe(CO)4 with H2, which changes spin, 20,000 times too fast. Its 20 activation energies are off by 7 kJ/mol (42%), which missed. In that order CCSD(T), which lacks that Ti case, is off by 6%, 16%, elevenfold, eightfold and 21%. Four more cases have no calculated rate. Nearly all the rates are of silanes and germanes, and none is of Mo, W, Ru, Rh or Ir, nor of an exchange between centres, a silylation, an addition to an oxo or a transfer of O. The second reactant is a small molecule that stands for one site of a surface, and its other groups only cap the bonds that would go on into the solid. It's free in the gas, so it lacks the solid's stiffness, crowding and neighbouring sites, and a cap that bends round and binds can set a value or a trend. Each molecule is taken as a monomer, though some dimerise, as many of Al's do. No site's model was checked against a measurement on a surface. So a small difference between two sites may be chance."], "members": [{"member": "a carbosilane ring of two Si (a low-k SiOCH, as cyclo[CH2SiH2CH2SiH2]), at its Si–C: Hf(CH3O)(MeCp)2(CH3) + cyclo[CH2SiH2CH2SiH2] → Hf(CH2SiH2CH2SiH2OCH3)(MeCp)2(CH3) (MeCp is methylcyclopentadienyl, C6H7)", "note": "Its own record has doubts.", "ωB97M-V": -49.7, "PW6B95-D3(BJ)": -42.8, "PBE0-D3(BJ)": -44.5, "r²SCAN-D4": -38.6}, {"member": "a hydride on nitride (silicon nitride, as SiH(NH2)3), at its Si–H: Hf(CH3O)(MeCp)2(CH3) + SiH(NH2)3 → HfH(MeCp)2(CH3) + Si(NH2)3(OCH3) (MeCp is methylcyclopentadienyl, C6H7)", "note": "Its own record has doubts.", "ωB97M-V": 28.0, "PW6B95-D3(BJ)": 34.1, "PBE0-D3(BJ)": 29.5, "r²SCAN-D4": 33.5}, {"member": "a lone silanol, in its smallest model (silica, as SiH3OH), at its H–OSiH3: Hf(CH3O)(MeCp)2(CH3) + SiH3OH → Hf(OSiH3)(MeCp)2(CH3) + CH3OH (MeCp is methylcyclopentadienyl, C6H7)", "note": "Its own record has doubts.", "ωB97M-V": -25.0, "PW6B95-D3(BJ)": -24.8, "PBE0-D3(BJ)": -24.9, "r²SCAN-D4": -22.4}, {"member": "a pair of neighbouring silanols (silica, as HOSiH2OSiH2OH), at its H–OSiH2OSiH2OH: Hf(CH3O)(MeCp)2(CH3) + HOSiH2OSiH2OH → Hf(OSiH2OSiH2OH)(MeCp)2(CH3) + CH3OH (MeCp is methylcyclopentadienyl, C6H7)", "note": "Its own record has doubts.", "ωB97M-V": -40.1, "PW6B95-D3(BJ)": -42.1, "PBE0-D3(BJ)": -41.1, "r²SCAN-D4": -35.6}, {"member": "a phenolic hydroxyl (an oxidised carbon mask, or a resist, as C6H5OH), at its H–OC6H5: Hf(CH3O)(MeCp)2(CH3) + C6H5OH → Hf(OC6H5)(MeCp)2(CH3) + CH3OH (MeCp is methylcyclopentadienyl, C6H7)", "note": "Its own record has doubts.", "ωB97M-V": -17.9, "PW6B95-D3(BJ)": -16.2, "PBE0-D3(BJ)": -18.8, "r²SCAN-D4": -14.8}, {"member": "a silanol on nitride (silicon nitride, as Si(OH)(NH2)3), at its H–OSi(NH2)3: Hf(CH3O)(MeCp)2(CH3) + Si(OH)(NH2)3 → Hf(OSi(NH2)3)(MeCp)2(CH3) + CH3OH (MeCp is methylcyclopentadienyl, C6H7)", "note": "Its own record has doubts.", "ωB97M-V": -28.0, "PW6B95-D3(BJ)": -27.8, "PBE0-D3(BJ)": -28.6, "r²SCAN-D4": -24.4}, {"member": "a silanone, which is an Si=O (silica, as Si(O)(OSiH3)2), at its Si–O: Hf(CH3O)(MeCp)2(CH3) + Si(O)(OSiH3)2 → Hf(OSi(OCH3)(OSiH3)2)(MeCp)2(CH3) (MeCp is methylcyclopentadienyl, C6H7)", "ωB97M-V": -349.8, "PW6B95-D3(BJ)": -345.7, "PBE0-D3(BJ)": -348.9, "r²SCAN-D4": -341.2}, {"member": "a silazane ring of two Si (silicon nitride, as cyclo[NHSiH2NHSiH2]), at its H–cyclo[NSiH2NHSiH2]: Hf(CH3O)(MeCp)2(CH3) + cyclo[NHSiH2NHSiH2] → Hf(cyclo[NSiH2NHSiH2])(MeCp)2(CH3) + CH3OH (MeCp is methylcyclopentadienyl, C6H7)", "note": "Its own record has doubts.", "ωB97M-V": 32.8, "PW6B95-D3(BJ)": 28.8, "PBE0-D3(BJ)": 28.1, "r²SCAN-D4": 38.9}, {"member": "a silazane ring of two Si (silicon nitride, as cyclo[NHSiH2NHSiH2]), at its Si–N: Hf(CH3O)(MeCp)2(CH3) + cyclo[NHSiH2NHSiH2] → Hf(NHSiH2NHSiH2OCH3)(MeCp)2(CH3) (MeCp is methylcyclopentadienyl, C6H7)", "note": "Its own record has doubts.", "ωB97M-V": -102.7, "PW6B95-D3(BJ)": -98.4, "PBE0-D3(BJ)": -99.1, "r²SCAN-D4": -96.8}, {"member": "a siloxane ring of three Si (silica, as cyclo[OSiH2OSiH2OSiH2]), at its Si–O: Hf(CH3O)(MeCp)2(CH3) + cyclo[OSiH2OSiH2OSiH2] → Hf(OSiH2OSiH2OSiH2OCH3)(MeCp)2(CH3) (MeCp is methylcyclopentadienyl, C6H7)", "note": "Its own record has doubts.", "ωB97M-V": -60.9, "PW6B95-D3(BJ)": -63.2, "PBE0-D3(BJ)": -59.8, "r²SCAN-D4": -52.9}, {"member": "a siloxane ring of two Si (silica, as cyclo[OSiH2OSiH2]), at its Si–O: Hf(CH3O)(MeCp)2(CH3) + cyclo[OSiH2OSiH2] → Hf(OSiH2OSiH2OCH3)(MeCp)2(CH3) (MeCp is methylcyclopentadienyl, C6H7)", "note": "Its own record has doubts.", "ωB97M-V": -166.4, "PW6B95-D3(BJ)": -161.9, "PBE0-D3(BJ)": -163.4, "r²SCAN-D4": -162.4}, {"member": "an amino group (silicon nitride, as Si(NH2)4), at its H–NHSi(NH2)3: Hf(CH3O)(MeCp)2(CH3) + Si(NH2)4 → Hf(NHSi(NH2)3)(MeCp)2(CH3) + CH3OH (MeCp is methylcyclopentadienyl, C6H7)", "ωB97M-V": 56.0, "PW6B95-D3(BJ)": 54.9, "PBE0-D3(BJ)": 52.2, "r²SCAN-D4": 61.7}, {"member": "an amino group (silicon nitride, as Si(NH2)4), at its Si–NH2: Hf(CH3O)(MeCp)2(CH3) + Si(NH2)4 → Hf(MeCp)2(CH3)(NH2) + Si(NH2)3(OCH3) (MeCp is methylcyclopentadienyl, C6H7)", "ωB97M-V": 17.1, "PW6B95-D3(BJ)": 19.3, "PBE0-D3(BJ)": 18.2, "r²SCAN-D4": 18.2}, {"member": "an imide bridge (silicon nitride, as SiH3NHSiH3), at its H–N(SiH3)2: Hf(CH3O)(MeCp)2(CH3) + SiH3NHSiH3 → Hf(N(SiH3)2)(MeCp)2(CH3) + CH3OH (MeCp is methylcyclopentadienyl, C6H7)", "ωB97M-V": 39.6, "PW6B95-D3(BJ)": 32.2, "PBE0-D3(BJ)": 36.9, "r²SCAN-D4": 49.3}, {"member": "boron's hydroxyl (silica, as B(OH)(OSiH3)2), at its H–OB(OSiH3)2: Hf(CH3O)(MeCp)2(CH3) + B(OH)(OSiH3)2 → Hf(OB(OSiH3)2)(MeCp)2(CH3) + CH3OH (MeCp is methylcyclopentadienyl, C6H7)", "note": "Its own record has doubts.", "ωB97M-V": -25.9, "PW6B95-D3(BJ)": -24.9, "PBE0-D3(BJ)": -24.8, "r²SCAN-D4": -21.0}], "agreement": {"margin": 4.0, "all methods": {"on_each_member's_sign": {"agree": 15, "disagree": 0}, "on_each_pair's_order": {"agree": 98, "disagree": 1, "too_close_to_tell": 6}}, "PW6B95-D3(BJ) against ωB97M-V": {"on_each_member's_sign": {"agree": 15, "disagree": 0}, "on_each_pair's_order": {"agree": 98, "disagree": 1, "too_close_to_tell": 6}, "mean_difference": 0.96, "mean_absolute_difference_as_percent_of_the_mean_size": 4.6, "mean_absolute_difference_in_changes_between_members_as_percent_of_their_mean_size": 4.5}, "PBE0-D3(BJ) against ωB97M-V": {"on_each_member's_sign": {"agree": 15, "disagree": 0}, "on_each_pair's_order": {"agree": 100, "disagree": 0, "too_close_to_tell": 5}, "mean_difference": 0.26, "mean_absolute_difference_as_percent_of_the_mean_size": 3.0, "mean_absolute_difference_in_changes_between_members_as_percent_of_their_mean_size": 3.0}, "r²SCAN-D4 against ωB97M-V": {"on_each_member's_sign": {"agree": 15, "disagree": 0}, "on_each_pair's_order": {"agree": 101, "disagree": 0, "too_close_to_tell": 4}, "mean_difference": 5.63, "mean_absolute_difference_as_percent_of_the_mean_size": 8.1, "mean_absolute_difference_in_changes_between_members_as_percent_of_their_mean_size": 3.1}}}, {"quantity": "the enthalpy of the fastest path's highest saddle over the free reactants at 298 K, in kJ/mol", "methods_and_checks": ["Single points in def2-TZVPD in PySCF, on ωB97X-D3(BJ) structures (or in a few cases ωB97X-V's) that the learned potential OrbMol-v2 proposed, with harmonic thermal terms. Each is one reaction of free molecules in the gas, which was listed by rule, and the pair may react faster in another way. Against measurements on small molecules, ωB97M-V missed three of our five marks. Its reaction enthalpies are off by 7 kJ/mol on average (8%) in 27 cases with no transition metal, which passed, and by 20 (24%) in 14 with one, which missed. Its 16 rates of abstraction are off threefold on average, which passed. Its 12 other rates are off twentyfold, and their changes between like cases by 106%, which missed. The worst are its only two of transition metals: Ti(NMe2)4 with NH3 is ten million times too slow, for no known reason, and Fe(CO)4 with H2, which changes spin, 20,000 times too fast. Its 20 activation energies are off by 7 kJ/mol (42%), which missed. In that order CCSD(T), which lacks that Ti case, is off by 6%, 16%, elevenfold, eightfold and 21%. Four more cases have no calculated rate. Nearly all the rates are of silanes and germanes, and none is of Mo, W, Ru, Rh or Ir, nor of an exchange between centres, a silylation, an addition to an oxo or a transfer of O. The second reactant is a small molecule that stands for one site of a surface, and its other groups only cap the bonds that would go on into the solid. It's free in the gas, so it lacks the solid's stiffness, crowding and neighbouring sites, and a cap that bends round and binds can set a value or a trend. Each molecule is taken as a monomer, though some dimerise, as many of Al's do. No site's model was checked against a measurement on a surface. So a small difference between two sites may be chance."], "members": [{"member": "a carbosilane ring of two Si (a low-k SiOCH, as cyclo[CH2SiH2CH2SiH2]), at its Si–C: Hf(CH3O)(MeCp)2(CH3) + cyclo[CH2SiH2CH2SiH2] → Hf(CH2SiH2CH2SiH2OCH3)(MeCp)2(CH3) (MeCp is methylcyclopentadienyl, C6H7)", "note": "Its own record has doubts.", "ωB97M-V": 68.8, "PW6B95-D3(BJ)": 55.7, "PBE0-D3(BJ)": 69.9, "r²SCAN-D4": 80.2}, {"member": "a hydride on nitride (silicon nitride, as SiH(NH2)3), at its Si–H: Hf(CH3O)(MeCp)2(CH3) + SiH(NH2)3 → HfH(MeCp)2(CH3) + Si(NH2)3(OCH3) (MeCp is methylcyclopentadienyl, C6H7)", "note": "Its own record has doubts.", "ωB97M-V": 11.3, "PW6B95-D3(BJ)": 7.6, "PBE0-D3(BJ)": 16.2, "r²SCAN-D4": 20.7}, {"member": "a lone silanol, in its smallest model (silica, as SiH3OH), at its H–OSiH3: Hf(CH3O)(MeCp)2(CH3) + SiH3OH → Hf(OSiH3)(MeCp)2(CH3) + CH3OH (MeCp is methylcyclopentadienyl, C6H7)", "note": "Its own record has doubts.", "ωB97M-V": -9.3, "PW6B95-D3(BJ)": -9.4, "PBE0-D3(BJ)": -10.2, "r²SCAN-D4": -11.6}, {"member": "a pair of neighbouring silanols (silica, as HOSiH2OSiH2OH), at its H–OSiH2OSiH2OH, by way of its other OH: Hf(CH3O)(MeCp)2(CH3) + HOSiH2OSiH2OH → Hf(OSiH2OSiH2OH)(MeCp)2(CH3) + CH3OH (MeCp is methylcyclopentadienyl, C6H7)", "note": "Only paths on which the neighbouring OH passes the proton on were sought here, and the direct one may be lower. Its own record has other doubts.", "ωB97M-V": -10.7, "PW6B95-D3(BJ)": -11.4, "PBE0-D3(BJ)": -12.5, "r²SCAN-D4": -13.9}, {"member": "a pair of neighbouring silanols (silica, as HOSiH2OSiH2OH), at its H–OSiH2OSiH2OH: Hf(CH3O)(MeCp)2(CH3) + HOSiH2OSiH2OH → Hf(OSiH2OSiH2OH)(MeCp)2(CH3) + CH3OH (MeCp is methylcyclopentadienyl, C6H7)", "note": "The proton passes straight from the first OH. Its own record has other doubts.", "ωB97M-V": -28.1, "PW6B95-D3(BJ)": -28.3, "PBE0-D3(BJ)": -30.2, "r²SCAN-D4": -30.4}, {"member": "a phenolic hydroxyl (an oxidised carbon mask, or a resist, as C6H5OH), at its H–OC6H5: Hf(CH3O)(MeCp)2(CH3) + C6H5OH → Hf(OC6H5)(MeCp)2(CH3) + CH3OH (MeCp is methylcyclopentadienyl, C6H7)", "note": "Its own record has doubts.", "ωB97M-V": -8.7, "PW6B95-D3(BJ)": -6.0, "PBE0-D3(BJ)": -8.9, "r²SCAN-D4": -9.7}, {"member": "a silanol on nitride (silicon nitride, as Si(OH)(NH2)3), at its H–OSi(NH2)3: Hf(CH3O)(MeCp)2(CH3) + Si(OH)(NH2)3 → Hf(OSi(NH2)3)(MeCp)2(CH3) + CH3OH (MeCp is methylcyclopentadienyl, C6H7)", "note": "Its own record has doubts.", "ωB97M-V": -10.6, "PW6B95-D3(BJ)": -10.5, "PBE0-D3(BJ)": -11.1, "r²SCAN-D4": -11.6}, {"member": "a silanone, which is an Si=O (silica, as Si(O)(OSiH3)2), at its Si–O: Hf(CH3O)(MeCp)2(CH3) + Si(O)(OSiH3)2 → Hf(OSi(OCH3)(OSiH3)2)(MeCp)2(CH3) (MeCp is methylcyclopentadienyl, C6H7)", "note": "Its path has no saddle, so no barrier was found beyond the reaction's own enthalpy."}, {"member": "a silazane ring of two Si (silicon nitride, as cyclo[NHSiH2NHSiH2]), at its H–cyclo[NSiH2NHSiH2]: Hf(CH3O)(MeCp)2(CH3) + cyclo[NHSiH2NHSiH2] → Hf(cyclo[NSiH2NHSiH2])(MeCp)2(CH3) + CH3OH (MeCp is methylcyclopentadienyl, C6H7)", "note": "Its own record has doubts.", "ωB97M-V": 42.3, "PW6B95-D3(BJ)": 40.0, "PBE0-D3(BJ)": 37.5, "r²SCAN-D4": 41.7}, {"member": "a silazane ring of two Si (silicon nitride, as cyclo[NHSiH2NHSiH2]), at its Si–N: Hf(CH3O)(MeCp)2(CH3) + cyclo[NHSiH2NHSiH2] → Hf(NHSiH2NHSiH2OCH3)(MeCp)2(CH3) (MeCp is methylcyclopentadienyl, C6H7)", "note": "Its own record has doubts.", "ωB97M-V": -13.7, "PW6B95-D3(BJ)": -15.6, "PBE0-D3(BJ)": -9.9, "r²SCAN-D4": -4.9}, {"member": "a siloxane ring of three Si (silica, as cyclo[OSiH2OSiH2OSiH2]), at its Si–O: Hf(CH3O)(MeCp)2(CH3) + cyclo[OSiH2OSiH2OSiH2] → Hf(OSiH2OSiH2OSiH2OCH3)(MeCp)2(CH3) (MeCp is methylcyclopentadienyl, C6H7)", "note": "Its own record has doubts.", "ωB97M-V": -6.1, "PW6B95-D3(BJ)": -12.3, "PBE0-D3(BJ)": 0.3, "r²SCAN-D4": 8.4}, {"member": "a siloxane ring of two Si (silica, as cyclo[OSiH2OSiH2]), at its Si–O: Hf(CH3O)(MeCp)2(CH3) + cyclo[OSiH2OSiH2] → Hf(OSiH2OSiH2OCH3)(MeCp)2(CH3) (MeCp is methylcyclopentadienyl, C6H7)", "note": "Its own record has doubts.", "ωB97M-V": -99.6, "PW6B95-D3(BJ)": -104.5, "PBE0-D3(BJ)": -93.4, "r²SCAN-D4": -89.9}, {"member": "an amino group (silicon nitride, as Si(NH2)4), at its H–NHSi(NH2)3: Hf(CH3O)(MeCp)2(CH3) + Si(NH2)4 → Hf(NHSi(NH2)3)(MeCp)2(CH3) + CH3OH (MeCp is methylcyclopentadienyl, C6H7)", "ωB97M-V": 56.7, "PW6B95-D3(BJ)": 56.8, "PBE0-D3(BJ)": 52.9, "r²SCAN-D4": 56.4}, {"member": "an amino group (silicon nitride, as Si(NH2)4), at its Si–NH2: Hf(CH3O)(MeCp)2(CH3) + Si(NH2)4 → Hf(MeCp)2(CH3)(NH2) + Si(NH2)3(OCH3) (MeCp is methylcyclopentadienyl, C6H7)", "ωB97M-V": 32.2, "PW6B95-D3(BJ)": 31.1, "PBE0-D3(BJ)": 40.1, "r²SCAN-D4": 44.3}, {"member": "an imide bridge (silicon nitride, as SiH3NHSiH3), at its H–N(SiH3)2: Hf(CH3O)(MeCp)2(CH3) + SiH3NHSiH3 → Hf(N(SiH3)2)(MeCp)2(CH3) + CH3OH (MeCp is methylcyclopentadienyl, C6H7)", "ωB97M-V": 50.8, "PW6B95-D3(BJ)": 45.8, "PBE0-D3(BJ)": 46.8, "r²SCAN-D4": 52.6}, {"member": "boron's hydroxyl (silica, as B(OH)(OSiH3)2), at its H–OB(OSiH3)2: Hf(CH3O)(MeCp)2(CH3) + B(OH)(OSiH3)2 → Hf(OB(OSiH3)2)(MeCp)2(CH3) + CH3OH (MeCp is methylcyclopentadienyl, C6H7)", "note": "Its own record has doubts.", "ωB97M-V": -8.0, "PW6B95-D3(BJ)": -6.5, "PBE0-D3(BJ)": -6.1, "r²SCAN-D4": -8.7}], "agreement": {"margin": 4.0, "all methods": {"on_each_member's_sign": {"agree": 14, "disagree": 1}, "on_each_pair's_order": {"agree": 81, "disagree": 6, "too_close_to_tell": 18}}, "PW6B95-D3(BJ) against ωB97M-V": {"on_each_member's_sign": {"agree": 15, "disagree": 0}, "on_each_pair's_order": {"agree": 86, "disagree": 0, "too_close_to_tell": 19}, "mean_difference": -2.32, "mean_absolute_difference_as_percent_of_the_mean_size": 9.5, "mean_absolute_difference_in_changes_between_members_as_percent_of_their_mean_size": 9.1}, "PBE0-D3(BJ) against ωB97M-V": {"on_each_member's_sign": {"agree": 14, "disagree": 0, "too_close_to_tell": 1}, "on_each_pair's_order": {"agree": 86, "disagree": 0, "too_close_to_tell": 19}, "mean_difference": 0.94, "mean_absolute_difference_as_percent_of_the_mean_size": 11.0, "mean_absolute_difference_in_changes_between_members_as_percent_of_their_mean_size": 10.6}, "r²SCAN-D4 against ωB97M-V": {"on_each_member's_sign": {"agree": 14, "disagree": 1}, "on_each_pair's_order": {"agree": 85, "disagree": 2, "too_close_to_tell": 18}, "mean_difference": 3.75, "mean_absolute_difference_as_percent_of_the_mean_size": 17.3, "mean_absolute_difference_in_changes_between_members_as_percent_of_their_mean_size": 15.6}}}]}